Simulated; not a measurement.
{"series": "Single impacts of He at 25 eV on amorphous Si₃N₄, along the normal, aimed at a point 0.1 Å from the highest atom of the first element in the host's formula", "what_changes": "the surface's ending or coverage, and with it the atoms at the aim", "about": "These values are gathered from the members' own records, and the series may have further members that aren't given here. A pair of members is compared in the methods that have both. The methods disagree on it if two put it in opposite orders, each by more than any stated margin, and it's otherwise too close to tell if one is within that margin. Signs are counted likewise. A percentage is null where the mean size is within the margin. Agreement between methods doesn't show that they're right.", "quantities": [{"quantity": "the share of its energy that the projectile takes away, in %", "methods_and_checks": ["Each value is from one trajectory of a neutral atom into a slab at rest, by Born–Oppenheimer dynamics in VASP in the functional that is named. It hasn't been checked against measurements. The periodic cells are small, which can change what leaves and the damage. Such cells were tested against much larger ones with Ar, on a learned potential. Where either cell lost an atom off its top, both lost as many in about 70%. The counts of broken bonds differed by 28% of their mean. Bonds are judged by distance."], "members": [{"member": "a rearranged form of amorphous Si₃N₄ with F and NH", "note": "In r²SCAN: The He is reflected, and keeps 11.02 eV (44.1% of its energy). Nothing else leaves within 253 fs. Once relaxed, atoms of the slab that have moved by over 1 Å: 1 F (it began 0.6 Å above the host's top). The furthest move is 3.19 Å. Bonds between its remaining atoms that are broken: 1 Si–F and 1 N–H. New ones: 1 Si–N and 1 F–H (1.00 to 1.97 Å). Still in the cell, but no longer within a bond's length of the slab: HF.", "r²SCAN": 44.1}, {"member": "a rearranged form of amorphous Si₃N₄ with NH₂ and NH", "note": "In r²SCAN: The He is reflected, and keeps 15.22 eV (60.9% of its energy). Nothing else leaves within 257 fs. No bond is left broken or new. Its own record lists a doubt.", "r²SCAN": 60.9}]}, {"quantity": "the projectile's greatest depth beneath the top layer of Si atoms, in Å", "methods_and_checks": ["Each value is from one trajectory of a neutral atom into a slab at rest, by Born–Oppenheimer dynamics in VASP in the functional that is named. It hasn't been checked against measurements. That layer's height is the one above which the slab at rest has about one such atom per 30 Å²."], "members": [{"member": "a rearranged form of amorphous Si₃N₄ with F and NH", "note": "Its highest Si, which is bonded to 3 N and 1 F, lies 0.5 Å above that layer, and its highest atom of any kind 2.0 Å.", "r²SCAN": -1.23}, {"member": "a rearranged form of amorphous Si₃N₄ with NH₂ and NH", "note": "Its highest Si, which is bonded to 4 N, lies 1.3 Å above that layer, and its highest atom of any kind 3.6 Å. Its own record lists a doubt.", "r²SCAN": -2.68}]}, {"quantity": "the greatest kinetic energy of any of the slab's atoms, in eV", "methods_and_checks": ["Each value is from one trajectory of a neutral atom into a slab at rest, by Born–Oppenheimer dynamics in VASP in the functional that is named. It hasn't been checked against measurements."], "members": [{"member": "a rearranged form of amorphous Si₃N₄ with F and NH", "r²SCAN": 5.81}, {"member": "a rearranged form of amorphous Si₃N₄ with NH₂ and NH", "note": "Its own record lists a doubt.", "r²SCAN": 4.78}]}, {"quantity": "the potential energy at the step with the greatest force on the projectile, in eV", "methods_and_checks": ["Single points in VASP on structures from one r²SCAN trajectory for each member, counted from the slab at rest and the projectile far away. All the methods share those structures, and what an impact leaves is partly chance, so their agreement doesn't make a jump between members a trend. No such energy has been checked against a measurement."], "members": [{"member": "a rearranged form of amorphous Si₃N₄ with F and NH", "r²SCAN": 11.72, "r²SCAN+rVV10": 11.69, "PBEsol": 11.18, "RPBE": 11.72}, {"member": "a rearranged form of amorphous Si₃N₄ with NH₂ and NH", "note": "Its own record lists a doubt.", "r²SCAN": 10.7, "r²SCAN+rVV10": 10.68, "PBEsol": 10.2, "RPBE": 10.68}], "agreement": {"margin": 0.2, "all methods": {"on_each_member's_sign": {"agree": 2, "disagree": 0}, "on_each_pair's_order": {"agree": 1, "disagree": 0}}, "r²SCAN+rVV10 against r²SCAN": {"on_each_member's_sign": {"agree": 2, "disagree": 0}, "on_each_pair's_order": {"agree": 1, "disagree": 0}, "mean_difference": -0.025, "mean_absolute_difference_as_percent_of_the_mean_size": 0.2, "mean_absolute_difference_in_changes_between_members_as_percent_of_their_mean_size": 1.0}, "PBEsol against r²SCAN": {"on_each_member's_sign": {"agree": 2, "disagree": 0}, "on_each_pair's_order": {"agree": 1, "disagree": 0}, "mean_difference": -0.52, "mean_absolute_difference_as_percent_of_the_mean_size": 4.6, "mean_absolute_difference_in_changes_between_members_as_percent_of_their_mean_size": 3.9}, "RPBE against r²SCAN": {"on_each_member's_sign": {"agree": 2, "disagree": 0}, "on_each_pair's_order": {"agree": 1, "disagree": 0}, "mean_difference": -0.01, "mean_absolute_difference_as_percent_of_the_mean_size": 0.1, "mean_absolute_difference_in_changes_between_members_as_percent_of_their_mean_size": 2.0}}}]}